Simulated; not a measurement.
{"property": "segregation of a dopant, solute or vacancy to a planar fault", "host": "Mo", "host_structure": "bcc", "fault": "top of the slip by 1/2[1 -1 1] on (1 1 0)", "guest": "Sn on a site of Mo", "series": ["Guests on sites of Mo at the top of the slip by 1/2[1 -1 1] on (1 1 0) in bcc Mo"], "definition": "A segregation energy is that of the cell with the guest at a site, less that with it at the reference, 10.1 Å from the fault's middle. A negative one means that the fault binds the guest. The crystal has slipped by 0.50 of the vector, where its energy is highest, so a negative one lowers the barrier to slip.", "method": "r²SCAN, with plane waves and PAW, in a fixed periodic cell of 120 sites, in which the faults lie 22 Å apart and the guest 8.9 Å from its images. The learned potential PET-MAD, which knows no charge, relaxed 15 starts, with the guest or its neighbours pushed off each site. r²SCAN relaxed every atom, from each ideal site, keeping each start's symmetry, with each atomic plane's centre held sideways. The plane waves faded out smoothly about a cutoff of 450 eV, with Gaussian smearing of 0.2 eV, and energies are taken to zero width. It was relaxed on 4×3×1 k-points, and its energy is on 7×6×2 (generalised). The DFT code's search for lower electronic states ran on each final structure, on the coarser mesh, and included magnetic ones. PBEsol and RPBE repeated the main sites as single points on r²SCAN's structures, at 300 and 300 eV. The structures were scaled by 0.993 for PBEsol and 1.008 for RPBE, which brings the pure host to that functional's own volume. There is no spin–orbit coupling, and no vibration or temperature. Neighbours are listed out to 3.33 Å, or to 1.22 times the nearest one's distance if that is more.", "known_errors": "These segregation energies haven't been checked against measurements. Wider or longer cells, or denser k-meshes, moved the energies of ten substitutional solutes in nonmagnetic elemental metals by 0.005 eV (5%) on average, and at most by 0.02. Larger cells weren't tried in compounds. A search with three times the starts and no symmetry changed one of 13 cases drawn at random, none of them an interstitial, by over 0.01 eV. That was Ni in TiN, by 0.06, which can leave its site in several directions. A metal's expansion is an estimate, corrected by the finer mesh's stress and a guessed stiffness, and can differ by 0.05 Å from its relaxed structure's.", "segregation_energy_on_the_site_nearest_the_fault's_middle_eV": {"r2SCAN": -0.713, "PBEsol": -0.699, "RPBE": -0.673}, "agreement": "The methods agree on the sign. They span 0.04, or 6% of their mean size.", "sites": [{"height_ang": -1.21, "segregation_energy_eV": {"r2SCAN": -0.713, "PBEsol": -0.699, "RPBE": -0.673}, "r2SCAN": {"without_the_guest": {"neighbours_ang": "2 Mo at 2.723, 4 Mo at 2.729, 2 Mo at 2.787, 2 Mo at 3.145, 2 Mo at 3.151", "bader_charge_e": -0.01}, "neighbours_ang": "3 Mo at 2.788, 2 Mo at 2.794, 1 Mo at 2.798, 2 Mo at 2.857, 2 Mo at 3.138, 2 Mo at 3.153", "move_off_the_site_ang": 0.02, "bader_charge_e": -0.25, "segregation_on_the_coarser_mesh_eV": -0.753}}, {"height_ang": -3.44, "segregation_energy_eV": {"r2SCAN": 0.059, "PBEsol": 0.072, "RPBE": 0.069}, "r2SCAN": {"without_the_guest": {"neighbours_ang": "4 Mo at 2.723, 4 Mo at 2.729, 4 Mo at 3.146, 2 Mo at 3.151", "bader_charge_e": 0.0}, "neighbours_ang": "2 Mo at 2.796, 2 Mo at 2.806, 4 Mo at 2.813, 2 Mo at 3.107, 2 Mo at 3.143, 2 Mo at 3.147", "move_off_the_site_ang": 0.02, "bader_charge_e": -0.24, "segregation_on_the_coarser_mesh_eV": 0.015}}, {"height_ang": -5.66, "segregation_energy_eV": {"r2SCAN": 0.023}, "r2SCAN": {"without_the_guest": {"neighbours_ang": "2 Mo at 2.723, 6 Mo at 2.729, 2 Mo at 3.146, 4 Mo at 3.152", "bader_charge_e": 0.0}, "neighbours_ang": "4 Mo at 2.800, 4 Mo at 2.805, 2 Mo at 3.130, 2 Mo at 3.138, 2 Mo at 3.143", "move_off_the_site_ang": 0.0, "bader_charge_e": -0.22, "segregation_on_the_coarser_mesh_eV": 0.002}}, {"height_ang": -7.89, "segregation_energy_eV": {"r2SCAN": -0.018}, "r2SCAN": {"without_the_guest": {"neighbours_ang": "8 Mo at 2.729, 6 Mo at 3.151", "bader_charge_e": 0.0}, "neighbours_ang": "4 Mo at 2.800, 3 Mo at 2.804, 1 Mo at 2.808, 4 Mo at 3.138, 2 Mo at 3.143", "move_off_the_site_ang": 0.0, "bader_charge_e": -0.22, "segregation_on_the_coarser_mesh_eV": -0.029}}, {"height_ang": -10.11, "role": "the reference", "stands_at_eV": 0.0, "r2SCAN": {"without_the_guest": {"neighbours_ang": "8 Mo at 2.729, 6 Mo at 3.151", "bader_charge_e": 0.0}, "neighbours_ang": "5 Mo at 2.801, 3 Mo at 2.806, 4 Mo at 3.138, 2 Mo at 3.144", "move_off_the_site_ang": 0.0, "bader_charge_e": -0.23}}], "change_in_the_fault's_energy_for_each_percent_of_those_sites_mJ_per_m2": {"about": "It's an estimate for dilute guests spread at random, with no segregation. One part sums the energies on the 6 atomic planes of Mo nearest the fault, and is uncertain by about 2.5, from the reference alone. The other is from the fault's own stress, as each per cent changes the lattice by +0.084%, taken as alike along all axes.", "r2SCAN": -27.0, "its_parts": {"from_the_sites": -28.8, "from_the_lattice": 1.8}}, "relaxation_volume_at_the_reference_from_the_cell's_pressure_r2SCAN_ang3": 4.0, "clean_fault_r2SCAN": {"energy_mJ_per_m2": 1555, "expansion_along_the_normal_ang": 0.18, "volume_for_each_site_ang3": 15.77}, "perfect_crystal_r2SCAN": {"space_group": "Im-3m (229)", "unstrained_cell_to_which_the_indices_refer": {"a_ang": 3.151, "b_ang": 3.151, "c_ang": 3.151, "alpha": 90.0, "beta": 90.0, "gamma": 90.0}, "bulk_modulus_at_fixed_shape_and_sites_GPa": 272}, "structures_r2SCAN": {"about": "The atoms are those nearest the guest, in Å from it, with z along the fault's normal.", "cell_ang": [[7.277, -5.145, 0.0], [1.819, 10.291, 0.0], [0.455, -1.286, 22.457]], "at_a_height_of_-1.21_ang": ["Sn 0.000 0.000 0.000", "Mo 2.787 -0.001 0.017", "Mo 1.372 -0.037 2.427", "Mo -2.787 -0.006 0.022", "Mo -1.379 0.042 2.427", "Mo 0.919 1.320 -2.287", "Mo -0.922 -1.323 -2.287", "Mo -0.947 2.695 -0.030", "Mo 0.946 -2.696 -0.031", "Mo -1.811 1.274 -2.224", "Mo 1.810 -1.274 -2.226", "Mo 1.801 2.586 -0.025", "Mo -1.806 -2.587 -0.026", "Mo -0.480 -2.602 2.432", "Mo 0.477 2.601 2.434", "Mo 2.271 -2.561 2.410", "Mo -2.276 2.564 2.410", "Mo -3.639 2.572 -0.034", "Mo 3.642 1.288 -2.249", "Mo -3.645 -1.288 -2.250", "Mo -0.001 0.000 -4.478", "Mo -0.015 3.872 -2.253", "Mo 0.012 -3.873 -2.252", "Mo 3.188 2.565 2.406", "Mo -3.186 -2.573 2.409", "Mo 4.098 0.011 2.429", "Mo -0.459 1.285 4.636", "Mo 0.455 -1.286 4.639"], "at_the_reference": ["Sn 0.000 0.000 0.000", "Mo -0.937 2.638 0.005", "Mo 2.800 -0.004 0.001", "Mo 0.935 -2.639 0.003", "Mo -2.801 0.001 0.003", "Mo 0.933 1.320 -2.290", "Mo 0.934 1.319 2.292", "Mo -0.936 -1.323 -2.290", "Mo -0.936 -1.320 2.293", "Mo -1.808 1.278 -2.220", "Mo 1.809 -1.281 -2.222", "Mo -1.808 1.279 2.225", "Mo 1.806 -1.281 2.224", "Mo 1.815 2.566 0.004", "Mo -1.814 -2.569 0.004", "Mo 3.638 -2.574 0.003", "Mo -0.005 3.871 -2.233", "Mo 3.651 1.285 -2.235", "Mo -3.652 -1.287 -2.234", "Mo 3.652 1.284 2.239", "Mo -0.007 3.872 2.238", "Mo 0.006 -3.873 -2.234", "Mo 0.000 -0.002 -4.474", "Mo 0.006 -3.874 2.237", "Mo -3.653 -1.287 2.239", "Mo -0.001 -0.001 4.481"]}, "run_times": ["r²SCAN relaxation of the perfect crystal, in the DFT code (1 atoms): 13 s on 8 vCPUs (AMD EPYC).", "r²SCAN single points of the perfect crystal, in the DFT code (10 atoms): 82 s on 8 vCPUs (AMD EPYC).", "r²SCAN relaxations and single points along a slip, in the DFT code (10 atoms): 1,217 s on 16 vCPUs (AMD EPYC).", "a search of a guest's sites and forms on the learned potential PET-MAD (120 atoms): 28 s on 16 vCPUs (AMD EPYC).", "r²SCAN runs of the wide cell without a guest, in the DFT code, 2 runs (120 atoms): 348 to 1,211 s each on 16 vCPUs (AMD EPYC).", "r²SCAN relaxation and single point of a guest at one site, in the DFT code, 5 runs (120 atoms): 2,085 to 3,713 s each on 16 vCPUs (AMD EPYC, Intel Xeon).", "PBEsol search for the perfect crystal's volume, in the DFT code (1 atoms): 5 s on 8 vCPUs (AMD EPYC).", "PBEsol single points on r²SCAN's structures, in the DFT code, 3 runs (120 atoms): 540 to 722 s each on 16 vCPUs (AMD EPYC).", "RPBE search for the perfect crystal's volume, in the DFT code (1 atoms): 6 s on 8 vCPUs (AMD EPYC).", "RPBE single points on r²SCAN's structures, in the DFT code, 3 runs (120 atoms): 536 to 763 s each on 16 vCPUs (AMD EPYC)."]}